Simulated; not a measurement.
{"property": "how strain changes a point defect's energies", "host": "α-Al2O3", "formula": "Al2O3", "defect": "La on a site of Al paired with La on a site of Al", "symbol": "La_Al–La_Al", "method": "Plane-wave PAW DFT, in a supercell of 190 sites with one k-point away from Γ, Gaussian smearing of 0.01 eV and no symmetry, at 0 K and without vibrations, dispersion or spin–orbit coupling. Each charge starts from its own lowest site, structure and spin, which a search of many sites, rebonded shapes and random moves had found in r²SCAN and HSE06, without strain and with an older build. HSE06 relaxed the atoms to 0.005 eV/Å without strain, and to 0.01 at each strain of the series. DD-r²SCAN and r²SCAN each moved the atoms again, without strain. Each method has its own lattice and elastic constants, and its cutoff's middle is 510 eV in HSE06, 570 eV in DD-r²SCAN and 570 eV in r²SCAN. DD-r²SCAN is a dielectric-dependent global hybrid on r²SCAN, whose 32.2% of exact exchange is the inverse of r²SCAN's optical permittivity. G₀W₀ gives only the slope of the host's gap, on r²SCAN's orbitals and lattice and among 4×4×4 k-points. Each relaxed cell was searched for lower electronic states, with an open shell's net spin held. A strained one starts from the unstrained structure and magnetic order, so another form may come lower under strain. Dipoles come from the stress less the perfect supercell's, averaged over the defect's own symmetry. Charged formation energies have Kumagai and Oba's correction, with r²SCAN's static permittivity and its slope in the strain. Their dipoles take the band edge's own slope, in place of the program's estimated offset.", "known_error": "Against measurements, and as a share of their mean size, HSE06 missed the volumes of 12 dopants in Si, Ge, GaAs and diamond by 20% on average, the pressure shifts of 16 levels in Si, Ge, GaAs and InP by 19%, and the traceless dipoles of 6 defects in Si and diamond by 26%, with every clear sign right. Most of those levels' shifts are largely the band's own. No other host was checked, and so no oxide or nitride.", "definitions": "Strain and stress are positive in tension. The conventional cell's a lies along x and its b in the plane of x and y, and tensors are listed as xx, yy, zz, yz, xz and xy. The elastic dipole is minus the formation energy's slope in the strain, with the atoms' chemical potentials fixed. The relaxation volume is that energy's slope in the pressure, where 1 Å³ is 6.24 meV/GPa. It's the crystal's change of volume at a fixed number of sites. An atom's listed neighbours are only its nearest, and may leave out bonds that are over about a tenth longer. A charged defect's values depend on where its electrons go, and have the Fermi level tied to the valence band's top unless they name the conduction band. Where a strain splits either edge, dipoles and slopes take its mean, while the series takes the highest valence state and the lowest conduction one. Under biaxial strain the crystal is a film on the named plane with a free face, and under uniaxial stress a bar along the named direction with free sides, both by linear elasticity. Slopes are for the printed orientation under each equivalent plane or direction. The series takes at each sign the one that lowers the energy most, as if the defect could turn. Each charge is oriented and turned by itself, so the difference of two charges' printed slopes needn't be a level's. The values hold only for the printed form and its copies under the host's symmetry. Any form on an unlike site or along an unlike bond wasn't strained, though it can lie close in energy and have slopes of the other sign.", "notes": ["By the search it can also take the charge +2, at which it wasn't strained.", "All the methods share a supercell and k-point that needn't have the host's symmetry. Where an unpaired electron has nearly equal orbitals to choose from, that can pick one or turn the dipole."], "host_crystal": {"space_group": "R-3c", "a_b_c_Å": {"HSE06": [4.753, 4.753, 12.98], "DD-r²SCAN": [4.719, 4.719, 12.89], "r²SCAN": [4.759, 4.759, 12.996]}, "volume_per_atom_Å3": {"HSE06": 8.46, "DD-r²SCAN": 8.29, "r²SCAN": 8.5}, "bulk_modulus_GPa": {"HSE06": 258, "DD-r²SCAN": 277, "r²SCAN": 255}, "elastic_constants_in_HSE06_GPa": {"C11": 500, "C12": 166, "C13": 121, "C14": 21, "C24": -21, "C33": 503, "C44": 150, "C56": 21, "C66": 167}, "band_gap_eV": {"HSE06": 8.17, "DD-r²SCAN": 10.51, "r²SCAN": 7.15}, "gap_under_pressure_meV_per_GPa": {"HSE06": 51.3, "DD-r²SCAN": 50.2, "r²SCAN": 49.6, "G₀W₀": 56.8}, "dipole_to_add_per_unit_charge_for_the_conduction_band_in_HSE06_eV": [17.6, 17.6, 5.3, 0.0, 0.0, 0.0]}, "states": [{"charge": 1, "net_spin_μB": 1, "structure_in_HSE06": {"point_group_within_0.04_Å": "1", "in_words": "One La has 3 O at 2.15 to 2.20 Å, 3 O at 2.44 to 2.50 Å, 2 O at 2.77 to 2.79 Å, 4 Al at 2.95 to 3.08 Å and 1 O at 2.98 Å, and lies 0.55 Å from a site of Al, which in the perfect crystal has 6 neighbours at a mean 1.91 Å. One La has 3 O at 2.11 to 2.15 Å, 6 O at 2.41 to 2.75 Å and 1 Al at 3.06 Å, and lies 0.67 Å from a site of Al, which in the perfect crystal has 6 neighbours at a mean 1.91 Å. The host's other largest moves are O by 0.63 Å, O by 0.49 Å, O by 0.48 Å and O by 0.48 Å. The largest moments, in μB, are 0.45 on O and 0.36 on O.", "nearest_atoms_Å": ["La 1.15 0.68 -1.15", "La -1.15 -0.68 1.15", "O -2.28 -2.46 1.34", "O 2.43 -1.02 -0.85", "O -2.11 1.23 1.38", "O 2.20 2.52 -0.82", "O 1.00 -0.73 1.24", "O -1.03 0.64 -0.86", "O 0.42 -0.58 -3.10", "O 0.51 2.05 -3.07", "O 2.77 0.66 -3.06", "O -0.30 -1.91 -0.91", "O -2.71 -0.70 -0.98", "O -0.39 -2.07 3.34", "O -2.73 -0.56 3.37", "O -0.24 0.69 3.34", "O 0.35 2.01 1.17", "Al -1.21 -0.71 -2.25", "Al 1.26 3.51 -2.22", "Al -1.12 -3.54 2.20"]}, "Bader_charges_and_volumes_in_HSE06": "La +2.12 e and 14.7 Å³; La +2.09 e and 14.6 Å³; the perfect host's Al +2.59 e and 3.1 Å³; the perfect host's O -1.72 e and 12.0 Å³", "elastic_dipole_eV": {"HSE06": [62.1, 65.1, 43.3, -0.2, 0.2, -3.6], "DD-r²SCAN": [66.8, 70.7, 47.1, -0.8, 0.3, -4.2], "r²SCAN": [63.4, 64.9, 41.9, 0.9, 0.6, -2.5]}, "relaxation_volume_Å3": {"HSE06": 35.1, "DD-r²SCAN": 35.3, "r²SCAN": 35.3}, "relaxation_volume_with_the_Fermi_level_at_the_conduction_band_Å3": {"HSE06": 43.3, "DD-r²SCAN": 43.4, "r²SCAN": 43.2}, "slopes_of_the_formation_energy": {"meV_per_%_of_biaxial_strain": {"(0 0 1)": {"HSE06": -1064, "DD-r²SCAN": -1148, "r²SCAN": -1085}}, "meV_per_%_of_strain_under_uniaxial_stress": {"[1 0 0]": {"HSE06": -354, "DD-r²SCAN": -382, "r²SCAN": -372}, "[0 1 0]": {"HSE06": -424, "DD-r²SCAN": -464, "r²SCAN": -417}, "[1 1 0]": {"HSE06": -341, "DD-r²SCAN": -369, "r²SCAN": -359}}}}, {"charge": 0, "net_spin_μB": 0, "structure_in_HSE06": {"point_group_within_0.1_Å": "1", "in_words": "One La has 3 O at 2.14 to 2.16 Å, 3 O at 2.46 to 2.49 Å, 3 O at 2.79 to 2.95 Å and 4 Al at 2.98 to 3.10 Å, and lies 0.55 Å from a site of Al, which in the perfect crystal has 6 neighbours at a mean 1.91 Å. One La has 3 O at 2.12 to 2.18 Å, 3 O at 2.39 to 2.53 Å, 3 O at 2.81 to 2.84 Å and 2 Al at 3.02 to 3.07 Å, and lies 0.56 Å from a site of Al, which in the perfect crystal has 6 neighbours at a mean 1.91 Å. The host's other largest moves are O by 0.53 Å, O by 0.50 Å, O by 0.48 Å and O by 0.48 Å.", "nearest_atoms_Å": ["La 1.20 0.67 -1.09", "La -1.20 -0.67 1.09", "O -2.29 -2.47 1.38", "O -0.92 0.71 -0.84", "O -2.13 1.23 1.43", "O 2.20 2.55 -0.77", "O 2.43 -1.08 -0.79", "O 0.97 -0.76 1.30", "O 0.41 -0.60 -3.03", "O 0.51 2.05 -3.03", "O 2.77 0.64 -3.02", "O -0.30 -1.95 -0.86", "O -2.77 -0.81 -0.90", "O -2.75 -0.57 3.43", "O 0.35 2.02 1.25", "O -0.41 -2.10 3.40", "O -0.25 0.68 3.40", "O 2.94 0.83 1.30", "Al -1.24 -0.70 -2.10", "Al 1.24 3.50 -2.17"]}, "Bader_charges_and_volumes_in_HSE06": "La +2.10 e and 14.7 Å³; La +2.09 e and 14.6 Å³", "elastic_dipole_eV": {"HSE06": [67.9, 69.1, 34.2, 1.1, 0.4, -1.6], "DD-r²SCAN": [73.0, 74.4, 36.9, 1.1, 0.5, -1.8], "r²SCAN": [68.4, 69.7, 34.7, 1.1, 0.6, -1.7]}, "relaxation_volume_Å3": {"HSE06": 35.0, "DD-r²SCAN": 35.1, "r²SCAN": 35.7}, "slopes_of_the_formation_energy": {"meV_per_%_of_biaxial_strain": {"(0 0 1)": {"HSE06": -1205, "DD-r²SCAN": -1297, "r²SCAN": -1218}}, "meV_per_%_of_strain_under_uniaxial_stress": {"[1 0 0]": {"HSE06": -412, "DD-r²SCAN": -447, "r²SCAN": -419}, "[0 1 0]": {"HSE06": -446, "DD-r²SCAN": -484, "r²SCAN": -455}, "[1 1 0]": {"HSE06": -409, "DD-r²SCAN": -442, "r²SCAN": -414}}}}, {"charge": -1, "net_spin_μB": 1, "structure_in_HSE06": {"point_group_within_0.04_Å": "1", "in_words": "One La has 3 O at 2.17 to 2.18 Å, 3 O at 2.48 to 2.53 Å, 1 O at 2.81 Å, 6 Al at 2.97 to 3.11 Å and 1 O at 2.98 Å, and lies 0.55 Å from a site of Al, which in the perfect crystal has 6 neighbours at a mean 1.91 Å. One La has 3 O at 2.18 to 2.20 Å, 3 O at 2.35 to 2.54 Å, 2 O at 2.94 to 3.00 Å and 6 Al at 2.97 to 3.16 Å, and lies 0.41 Å from a site of Al, which in the perfect crystal has 6 neighbours at a mean 1.91 Å. The host's other largest moves are O by 0.66 Å, O by 0.53 Å, O by 0.51 Å and O by 0.47 Å. The largest moments, in μB, are 0.34 on La and 0.29 on La.", "nearest_atoms_Å": ["La 1.12 0.65 -1.01", "La -1.12 -0.65 1.01", "O -1.04 0.75 -0.88", "O -2.16 1.21 1.50", "O 2.17 2.52 -0.67", "O 2.39 -1.10 -0.69", "O -2.29 -2.45 1.45", "O 1.00 -0.86 1.55", "O -0.37 -2.06 -0.85", "O 0.36 -0.64 -2.98", "O 0.47 2.03 -2.98", "O -2.81 -0.86 -0.87", "O 2.74 0.59 -2.96", "O 0.32 1.96 1.33", "O -0.27 0.65 3.50", "Al -1.28 -0.75 -2.06", "Al 1.26 -2.20 0.13", "Al 1.22 3.46 -2.09", "Al -1.33 2.21 0.10", "Al -3.61 -2.16 0.08"]}, "Bader_charges_and_volumes_in_HSE06": "La +1.85 e and 15.5 Å³; La +1.78 e and 15.7 Å³", "elastic_dipole_eV": {"HSE06": [74.4, 75.3, 39.2, 2.3, 6.1, -2.7], "DD-r²SCAN": [79.5, 80.7, 41.9, 2.4, 6.5, -3.5], "r²SCAN": [74.8, 75.7, 38.3, 2.3, 5.9, -3.2]}, "relaxation_volume_Å3": {"HSE06": 38.6, "DD-r²SCAN": 38.5, "r²SCAN": 39.0}, "relaxation_volume_with_the_Fermi_level_at_the_conduction_band_Å3": {"HSE06": 30.4, "DD-r²SCAN": 30.5, "r²SCAN": 31.0}, "slopes_of_the_formation_energy": {"meV_per_%_of_biaxial_strain": {"(0 0 1)": {"HSE06": -1307, "DD-r²SCAN": -1400, "r²SCAN": -1324}}, "meV_per_%_of_strain_under_uniaxial_stress": {"[1 0 0]": {"HSE06": -448, "DD-r²SCAN": -481, "r²SCAN": -457}, "[0 1 0]": {"HSE06": -503, "DD-r²SCAN": -550, "r²SCAN": -517}, "[1 1 0]": {"HSE06": -423, "DD-r²SCAN": -451, "r²SCAN": -427}}}}], "levels": [{"transition": "(+1/0)", "above_the_valence_band_eV": {"HSE06": 1.09, "DD-r²SCAN": 2.03, "r²SCAN": 0.58}, "growth_of_its_distance_from_the_valence_band_meV_per_GPa": {"HSE06": 0, "DD-r²SCAN": -1, "r²SCAN": 2}, "growth_of_its_distance_from_the_conduction_band_meV_per_GPa": {"HSE06": 52, "DD-r²SCAN": 52, "r²SCAN": 47}}, {"transition": "(0/-1)", "above_the_valence_band_eV": {"HSE06": 8.06, "DD-r²SCAN": 9.32, "r²SCAN": 7.15}, "growth_of_its_distance_from_the_valence_band_meV_per_GPa": {"HSE06": 23, "DD-r²SCAN": 21, "r²SCAN": 21}, "growth_of_its_distance_from_the_conduction_band_meV_per_GPa": {"HSE06": 29, "DD-r²SCAN": 29, "r²SCAN": 29}}], "agreement_of_the_methods": "Each of the defect's volumes and slopes has 3 methods. Of the 20 that aren't close to zero, they agree on every sign, and their range is a median 7% of the largest size. They agree on the order of the charges' volumes.", "series_in_HSE06": {"hydrostatic_pressure": {"volume_change_%": [-1.5, 0.0, 1.5], "pressure_GPa": [3.99, 0.0, -3.74], "band_gap_eV": [8.369, 8.17, 7.973], "charge_+1": {"change_in_formation_energy_meV": [854, 0, -835], "the_same_at_the_conduction_band_meV": [1053, 0, -1032], "mean_distance_from_La_to_its_3_nearest_O_Å": [2.141, 2.151, 2.16]}, "charge_0": {"change_in_formation_energy_meV": [854, 0, -834], "mean_distance_from_La_to_its_3_nearest_O_Å": [2.14, 2.149, 2.158]}, "charge_-1": {"change_in_formation_energy_meV": [941, 0, -924], "mean_distance_from_La_to_its_3_nearest_O_Å": [2.168, 2.176, 2.185], "mean_distance_from_La_to_its_4_nearest_O_Å": [2.225, 2.232, 2.24]}, "(+1/0)_above_the_valence_band_eV": [1.093, 1.093, 1.094], "(0/-1)_above_the_valence_band_eV": [8.15, 8.064, 7.974], "notes": ["At +1.5%, (0/-1) lies in the conduction band, so the charge -1 isn't stable in the gap there, though the supercell holds it."]}, "biaxial_strain_on_(0 0 1)": {"strain_%": [-2.0, -1.0, 0.0, 1.0, 2.0], "stress_GPa": [-13.01, -6.29, 0.0, 5.88, 11.37], "volume_change_per_unit_strain": 1.52, "band_gap_eV": [8.594, 8.408, 8.17, 7.843, 7.519], "rise_of_the_valence_top_beyond_its_mean_slope_meV": [222, 88, 0, -2, -6], "charge_+1": {"change_in_formation_energy_meV": [2430, 1170, 0, -1045, -2057], "the_same_at_the_conduction_band_meV": [2854, 1408, 0, -1372, -2708], "mean_distance_from_La_to_its_3_nearest_O_Å": [2.124, 2.138, 2.151, 2.165, 2.178]}, "charge_0": {"change_in_formation_energy_meV": [2502, 1228, 0, -1183, -2323], "mean_distance_from_La_to_its_3_nearest_O_Å": [2.123, 2.136, 2.149, 2.162, 2.176]}, "charge_-1": {"change_in_formation_energy_meV": [2465, 1237, 0, -1288, -2540], "mean_distance_from_La_to_its_3_nearest_O_Å": [2.15, 2.163, 2.176, 2.19, 2.203], "mean_distance_from_La_to_its_4_nearest_O_Å": [2.207, 2.22, 2.232, 2.245, 2.257]}, "(+1/0)_above_the_valence_band_eV": [1.165, 1.15, 1.093, 0.955, 0.827], "(0/-1)_above_the_valence_band_eV": [8.027, 8.073, 8.064, 7.959, 7.847], "notes": ["At +1% and +2%, (0/-1) lies in the conduction band, so the charge -1 isn't stable in the gap there, though the supercell holds it."]}, "uniaxial_stress_along_[1 0 0]_unless_another_is_named": {"strain_%": [-1.0, 0.0, 1.0], "stress_GPa": [-4.3, 0.0, 4.23], "volume_change_per_unit_strain": 0.53, "band_gap_eV": [8.242, 8.17, 8.053], "rise_of_the_valence_top_beyond_its_mean_slope_meV": [40, 0, 0], "charge_+1": {"direction": ["[1 1 0]", null, "[0 1 0]"], "change_in_formation_energy_meV": [382, 0, -422], "the_same_at_the_conduction_band_meV": [454, 0, -539], "mean_distance_from_La_to_its_3_nearest_O_Å": [2.147, 2.151, 2.156]}, "charge_0": {"direction": ["[1 1 0]", null, "[0 1 0]"], "change_in_formation_energy_meV": [410, 0, -444], "mean_distance_from_La_to_its_3_nearest_O_Å": [2.145, 2.149, 2.154]}, "charge_-1": {"direction": ["[1 1 0]", null, "[0 1 0]"], "change_in_formation_energy_meV": [381, 0, -506], "mean_distance_from_La_to_its_3_nearest_O_Å": [2.173, 2.176, 2.183], "mean_distance_from_La_to_its_4_nearest_O_Å": [2.229, 2.232, 2.238]}, "(+1/0)_above_the_valence_band_eV": [1.121, 1.093, 1.07], "(0/-1)_above_the_valence_band_eV": [8.034, 8.064, 8.002]}}, "run_times": ["HSE06 relaxation and search for lower states of the perfect supercell, in the DFT code (190 atoms): 35 s on one H200.", "HSE06 relaxation and search for lower states, in the DFT code, 3 runs (190 atoms): 29 to 31 s each on one H100.", "HSE06 relaxations and searches for lower states under strain of the perfect supercell, in the DFT code (190 atoms): 43 s on one H100.", "HSE06 relaxations and searches for lower states under strain of the perfect supercell, in the DFT code, 3 runs (190 atoms): 38 to 74 s each on one H200.", "HSE06 relaxations and searches for lower states under strain, in the DFT code, 3 runs (190 atoms): 171 to 229 s each on one H100.", "DD-r²SCAN relaxation and search for lower states of the perfect supercell, in the DFT code (190 atoms): 36 s on one H200.", "DD-r²SCAN relaxation and search for lower states, in the DFT code, 2 runs (190 atoms): 44 to 46 s each on one H100.", "DD-r²SCAN relaxation and search for lower states, in the DFT code (190 atoms): 1,285 s on 16 vCPUs (Intel Xeon 6975P-C).", "r²SCAN relaxation and search for lower states of the perfect supercell, in the DFT code (190 atoms): 118 s on 8 vCPUs (AMD EPYC).", "r²SCAN relaxation and search for lower states, in the DFT code, 3 runs (190 atoms): 166 to 343 s each on 8 vCPUs (AMD EPYC 9755)."]}